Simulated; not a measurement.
{"property": "how strain changes a point defect's energies", "host": "germanium", "formula": "Ge", "defect": "B on a site of Ge paired with an interstitial O", "symbol": "B_Ge–O_i", "method": "Plane-wave PAW DFT, in a supercell of 256 sites with one k-point away from Γ, Gaussian smearing of 0.01 eV and no symmetry, at 0 K and without vibrations, dispersion or spin–orbit coupling. Each charge starts from its own lowest site, structure and spin, which a search of many sites, rebonded shapes and random moves had found in r²SCAN and HSE06, without strain and with an older build. HSE06 relaxed the atoms to 0.005 eV/Å without strain, and to 0.01 at each strain of the series. DD-r²SCAN and r²SCAN each moved the atoms again, without strain. Each method has its own lattice and elastic constants, and its cutoff's middle is 510 eV in HSE06, 570 eV in DD-r²SCAN and 570 eV in r²SCAN. DD-r²SCAN is a dielectric-dependent global hybrid on r²SCAN, whose 5.8% of exact exchange is the inverse of r²SCAN's optical permittivity. Each relaxed cell was searched for lower electronic states. A strained one starts from the unstrained structure and magnetic order, so another form may come lower under strain. Dipoles come from the stress less the perfect supercell's, averaged over the defect's own symmetry. Charged formation energies have Kumagai and Oba's correction, with r²SCAN's static permittivity and its slope in the strain. Their dipoles take the band edge's own slope, in place of the program's estimated offset.", "known_error": "Against measurements, and as a share of their mean size, HSE06 missed the volumes of 12 dopants in Si, Ge, GaAs and diamond by 20% on average, the pressure shifts of 16 levels in Si, Ge, GaAs and InP by 19%, and the traceless dipoles of 6 defects in Si and diamond by 26%, with every clear sign right. Most of those levels' shifts are largely the band's own. No other host was checked, and so no oxide or nitride.", "definitions": "Strain and stress are positive in tension. The conventional cell's a lies along x and its b in the plane of x and y, and tensors are listed as xx, yy, zz, yz, xz and xy. The elastic dipole is minus the formation energy's slope in the strain, with the atoms' chemical potentials fixed. The relaxation volume is that energy's slope in the pressure, where 1 Å³ is 6.24 meV/GPa. It's the crystal's change of volume at a fixed number of sites. An atom's listed neighbours are only its nearest, and may leave out bonds that are over about a tenth longer. A charged defect's values depend on where its electrons go, and have the Fermi level tied to the valence band's top unless they name the conduction band. Where a strain splits either edge, dipoles and slopes take its mean, while the series takes the highest valence state and the lowest conduction one. Germanium's gap and conduction edge are taken at L, as in the real crystal, though a method can put Γ lower. Under biaxial strain the crystal is a film on the named plane with a free face, and under uniaxial stress a bar along the named direction with free sides, both by linear elasticity. Slopes are for the printed orientation under each equivalent plane or direction. The series takes at each sign the one that lowers the energy most, as if the defect could turn.", "notes": ["In this host relaxation volumes, and the slopes that follow from them, depend on the supercell's size. In r²SCAN a larger supercell changed 9 of 13 tested states' relaxation volumes in this host by 12 to 36%."], "host_crystal": {"space_group": "Fd-3m", "a_b_c_Å": {"HSE06": [5.686, 5.686, 5.686], "DD-r²SCAN": [5.667, 5.667, 5.667], "r²SCAN": [5.676, 5.676, 5.676]}, "volume_per_atom_Å3": {"HSE06": 22.98, "DD-r²SCAN": 22.75, "r²SCAN": 22.86}, "bulk_modulus_GPa": {"HSE06": 72, "DD-r²SCAN": 74, "r²SCAN": 72}, "elastic_constants_in_HSE06_GPa": {"C11": 128, "C12": 44, "C44": 68}, "band_gap_eV": {"HSE06": 0.74, "DD-r²SCAN": 0.67, "r²SCAN": 0.43}, "gap_under_pressure_meV_per_GPa": {"HSE06": 51.2, "DD-r²SCAN": 48.4, "r²SCAN": 46.5}, "dipole_to_add_per_unit_charge_for_the_conduction_band_in_HSE06_eV": [3.7, 3.7, 3.7, 0.0, 0.0, 0.0]}, "states": [{"charge": -1, "net_spin_μB": 0, "structure_in_HSE06": {"point_group_within_0.04_Å": "m", "in_words": "One O lies between the sites, with 1 B at 1.37 Å and 1 Ge at 1.77 Å. One B has 1 O at 1.37 Å and 3 Ge at 2.15 to 2.18 Å, and lies 0.23 Å from a site of Ge, which in the perfect crystal has 4 neighbours at a mean 2.46 Å. The host's other largest moves are Ge by 0.38 Å.", "nearest_atoms_Å": ["O 0.52 0.32 0.32", "B -0.52 -0.32 -0.32", "Ge 1.18 1.47 1.48", "Ge 0.69 -1.58 -1.58", "Ge -1.78 1.02 -1.48", "Ge -1.78 -1.48 1.02"]}, "Bader_charges_and_volumes_in_HSE06": "O -1.54 e and 15.5 Å³; B +0.73 e and 8.5 Å³", "elastic_dipole_eV": {"HSE06": [-2.4, -1.6, -1.6, 4.7, 4.1, 4.1], "DD-r²SCAN": [-2.5, -1.5, -1.5, 4.7, 4.1, 4.1], "r²SCAN": [-2.5, -1.6, -1.6, 4.6, 4.0, 4.0]}, "relaxation_volume_Å3": {"HSE06": -4.1, "DD-r²SCAN": -4.0, "r²SCAN": -4.2}, "relaxation_volume_with_the_Fermi_level_at_the_conduction_band_Å3": {"HSE06": -12.3, "DD-r²SCAN": -11.8, "r²SCAN": -11.6}, "slopes_of_the_formation_energy": {"meV_per_%_of_biaxial_strain": {"(0 0 1), (0 1 0)": {"HSE06": 29, "DD-r²SCAN": 29, "r²SCAN": 30}, "(1 0 0)": {"HSE06": 15, "DD-r²SCAN": 13, "r²SCAN": 14}}, "meV_per_%_of_strain_under_uniaxial_stress": {"[1 1 0], [1 0 1]": {"HSE06": -28, "DD-r²SCAN": -27, "r²SCAN": -26}, "[1 -1 0], [1 0 -1]": {"HSE06": 56, "DD-r²SCAN": 56, "r²SCAN": 55}, "[0 1 1]": {"HSE06": -41, "DD-r²SCAN": -42, "r²SCAN": -40}, "[0 1 -1]": {"HSE06": 55, "DD-r²SCAN": 55, "r²SCAN": 54}}}}], "agreement_of_the_methods": "Each of the defect's volumes and slopes has 3 methods. Of the 8 that aren't close to zero, they agree on every sign, and their range is a median 4% of the largest size.", "series_in_HSE06": {"hydrostatic_pressure": {"volume_change_%": [-1.5, 0.0, 1.5], "pressure_GPa": [1.12, 0.0, -1.04], "band_gap_eV": [0.796, 0.74, 0.686], "charge_-1": {"change_in_formation_energy_meV": [-31, 0, 27], "mean_distance_from_O_to_its_1_nearest_B_Å": [1.372, 1.37, 1.368], "mean_distance_from_B_to_its_1_nearest_O_Å": [1.372, 1.37, 1.368]}}, "biaxial_strain_on_(0 0 1)_unless_another_is_named": {"strain_%": [-2.0, -1.0, 0.0, 1.0, 2.0], "stress_GPa": [-3.05, -1.47, 0.0, 1.36, 2.62], "volume_change_per_unit_strain": 1.3, "band_gap_eV": [0.714, 0.735, 0.74, 0.598, 0.45], "rise_of_the_valence_top_beyond_its_mean_slope_meV": [102, 49, 0, 90, 178], "what_spin–orbit_coupling_would_add_to_that_rise_meV": [1, 1, 0, -35, -53], "charge_-1": {"plane": ["(0 0 1)", "(0 0 1)", null, "(1 0 0)", "(1 0 0)"], "change_in_formation_energy_meV": [-171, -80, 0, -76, -151], "mean_distance_from_O_to_its_1_nearest_B_Å": [1.374, 1.372, 1.37, 1.368, 1.367], "mean_distance_from_B_to_its_1_nearest_O_Å": [1.374, 1.372, 1.37, 1.368, 1.367]}}, "uniaxial_stress_along_[1 1 0]_unless_another_is_named": {"strain_%": [-1.0, 0.0, 1.0], "stress_GPa": [-1.42, 0.0, 1.35], "volume_change_per_unit_strain": 0.64, "band_gap_eV": [0.639, 0.74, 0.615], "rise_of_the_valence_top_beyond_its_mean_slope_meV": [68, 0, 43], "what_spin–orbit_coupling_would_add_to_that_rise_meV": [-26, 0, -11], "charge_-1": {"direction": ["[1 -1 0]", null, "[0 1 1]"], "change_in_formation_energy_meV": [-126, 0, -83], "mean_distance_from_O_to_its_1_nearest_B_Å": [1.372, 1.37, 1.37], "mean_distance_from_B_to_its_1_nearest_O_Å": [1.372, 1.37, 1.37]}}}, "run_times": ["HSE06 relaxation and search for lower states of the perfect supercell, in the DFT code (256 atoms): 115 s on one H200.", "HSE06 relaxation and search for lower states, in the DFT code (257 atoms): 145 s on one H200.", "HSE06 relaxations and searches for lower states under strain of the perfect supercell, in the DFT code, 2 runs (256 atoms): 223 to 239 s each on one H100.", "HSE06 relaxations and searches for lower states under strain of the perfect supercell, in the DFT code, 3 runs (256 atoms): 217 to 415 s each on one H200.", "HSE06 relaxations and searches for lower states under strain, in the DFT code (257 atoms): 1,042 s on one H200.", "DD-r²SCAN relaxation and search for lower states of the perfect supercell, in the DFT code (256 atoms): 132 s on one H200.", "DD-r²SCAN relaxation and search for lower states, in the DFT code (257 atoms): 157 s on one H200.", "r²SCAN relaxation and search for lower states of the perfect supercell, in the DFT code (256 atoms): 295 s on 32 vCPUs (AMD EPYC).", "r²SCAN relaxation and search for lower states, in the DFT code (257 atoms): 636 s on 32 vCPUs (AMD EPYC)."]}